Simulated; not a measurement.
{"title": "Ordered monolayers of R–NH₂ (R = octadecyl) on bare Cu(110)", "method": "Plane-wave PAW DFT in VASP 6.6.1, at 0 K with no vibrations. rev-vdW-DF2 relaxed the structures, and r²SCAN+rVV10, optB88-vdW and BEEF-vdW are single points on those. The three vdW-DFs use VASP's recommended PAW datasets at 500 eV, and r²SCAN+rVV10 harder ones at 600 eV. The single points have real-space projectors, a dipole correction and on a metal a finer mesh of k-points than the relaxations. Smearing is Gaussian, of 0.15 eV on a metal and otherwise 0.03, and energies are extrapolated to none. At each density, rigid molecules with extended chains were packed from random starts, the learned potential PET-MAD-S with D3 relaxed and varied the best of those, and DFT relaxed the lowest few. The free molecule is the lowest of up to four conformers, with its chain extended.", "known_errors": "This kind of calculation missed our marks against measured monolayers, each of which was compared at its measured density, or else at the one with the lowest energy per molecule. For 33 layers the change of work function was off by 0.5 to 0.6 eV (69 to 87%, by the functional), mostly too negative, which is about as poor as guessing one value. Only 8 of those were measured from a clean face, and there rev-vdW-DF2 was off by 0.4 eV (56%). The tilts of 22 were off by 23° (109%), mostly too large. The thicknesses of 13 were off by 18%, and the densities of 18 by 19%, both mostly too small. The energies are unchecked. A second, harder search of 55 random layers found a packing over 0.1 eV lower for 3 of them, by up to 0.3 eV (16%). It moved their changes of work function, which depend strongly on the packing, by about 0.14 eV (12%) on average, and by up to 1.6 eV. Finer k-points moved 16 layers' energies by at most 0.02 eV (0.3% on average). The layer is a perfect crystal with at most three molecules in its cell, on a flat face. So small a cell can space the heads unevenly, which overstates a layer's crowding. A real layer has disordered chains, domains and pinholes, and may rebuild the face, as thiolates do on Cu, Ag and Au by binding adatoms. The search started from the stated form of the head, with acidic protons free to move, so another form may be lower. No barrier to forming the layer, or to its falling apart, was calculated. The energies leave out the entropy that a gas loses on binding, and any solvent, so they don't by themselves say which density forms. ", "face": {"name": "bare Cu(110)", "made": "The slab was cut from the bulk crystal, with 6 atomic layers. The lowest 2 are held at the bulk's places. It keeps the lattice constants of r²SCAN+rVV10, and was relaxed again in each layer's own cell.", "known_error": "This slab is thin: in single points with six more planes, two layers bound about 0.05 eV (2 to 5%) more weakly, and their changes of work function were up to 0.1 eV more negative, which is a third of the smaller."}, "molecule": {"formula": "C₁₈H₃₉N", "smiles": "NCCCCCCCCCCCCCCCCCC", "R": "octadecyl"}, "equation": "R–NH₂ → RNH₂*", "notation": "* marks what is on the face, and a negative energy is downhill from the clean face and the gas. A tilt is from the face's normal, and the thickness runs from the clean face's highest atom to each molecule's highest, both other than H, and is averaged over the cell's molecules. The change of work function is that of the vacuum level over the face, against that under the slab.", "layers": [{"molecules_per_nm²": 5.58, "area_per_molecule_Å²": 17.9, "molecules_in_the_cell": 1, "k_points": "10×10", "energy_of_the_equation_per_molecule_eV": {"rev-vdW-DF2": -2.12, "r²SCAN+rVV10": -2.28, "optB88-vdW": -2.78, "BEEF-vdW": -1.37}, "energy_per_area_in_rev-vdW-DF2_eV_per_nm²": -11.8, "change_of_work_function_eV": {"rev-vdW-DF2": -2.71, "r²SCAN+rVV10": -2.76, "optB88-vdW": -2.74, "BEEF-vdW": -2.66}, "work_function_of_the_clean_slab_eV": {"rev-vdW-DF2": 4.72, "r²SCAN+rVV10": 4.55, "optB88-vdW": 4.77, "BEEF-vdW": 4.65}, "tilt_of_each_tail_degrees": [20], "thickness_Å": 23.6, "gauche_bonds_within_the_cell's_tails": 0, "each_molecule's_bonds_to_the_face_Å": ["N–Cu 2.11"], "packings_relaxed_with_the_potential": 66, "DFT's_other_packings_above_it_eV_per_molecule": [0.0, 0.04]}, {"molecules_per_nm²": 4.46, "area_per_molecule_Å²": 22.4, "molecules_in_the_cell": 2, "k_points": "4×10", "energy_of_the_equation_per_molecule_eV": {"rev-vdW-DF2": -2.25, "r²SCAN+rVV10": -2.41, "optB88-vdW": -2.88, "BEEF-vdW": -1.69}, "energy_per_area_in_rev-vdW-DF2_eV_per_nm²": -10.1, "change_of_work_function_eV": {"rev-vdW-DF2": -2.52, "r²SCAN+rVV10": -2.56, "optB88-vdW": -2.53, "BEEF-vdW": -2.46}, "work_function_of_the_clean_slab_eV": {"rev-vdW-DF2": 4.72, "r²SCAN+rVV10": 4.55, "optB88-vdW": 4.74, "BEEF-vdW": 4.65}, "tilt_of_each_tail_degrees": [38, 38], "thickness_Å": 20.1, "gauche_bonds_within_the_cell's_tails": 0, "each_molecule's_bonds_to_the_face_Å": ["N–Cu 2.10", "N–Cu 2.11"], "packings_relaxed_with_the_potential": 80, "DFT's_other_packings_above_it_eV_per_molecule": [0.06, 0.08]}, {"molecules_per_nm²": 3.72, "area_per_molecule_Å²": 26.9, "molecules_in_the_cell": 1, "k_points": "7×9", "energy_of_the_equation_per_molecule_eV": {"rev-vdW-DF2": -2.23, "r²SCAN+rVV10": -2.39, "optB88-vdW": -2.84, "BEEF-vdW": -1.68}, "energy_per_area_in_rev-vdW-DF2_eV_per_nm²": -8.3, "change_of_work_function_eV": {"rev-vdW-DF2": -2.23, "r²SCAN+rVV10": -2.27, "optB88-vdW": -2.25, "BEEF-vdW": -2.18}, "work_function_of_the_clean_slab_eV": {"rev-vdW-DF2": 4.73, "r²SCAN+rVV10": 4.55, "optB88-vdW": 4.76, "BEEF-vdW": 4.66}, "tilt_of_each_tail_degrees": [47], "thickness_Å": 17.1, "gauche_bonds_within_the_cell's_tails": 0, "each_molecule's_bonds_to_the_face_Å": ["N–Cu 2.11"], "packings_relaxed_with_the_potential": 75, "DFT's_other_packings_above_it_eV_per_molecule": [0.03, 0.12]}], "between_the_densities": {"molecules_per_nm²_with_the_lowest_energy_per_molecule": {"rev-vdW-DF2": 4.46, "r²SCAN+rVV10": 4.46, "optB88-vdW": 4.46, "BEEF-vdW": 4.46}, "one_density_is_within_0.05_eV_of_the_lowest_in_every_method": true, "energy_of_each_added_molecule_eV": {"from 3.72 to 4.46 per nm²": {"rev-vdW-DF2": -2.3, "r²SCAN+rVV10": -2.5, "optB88-vdW": -3.1, "BEEF-vdW": -1.7}, "from 4.46 to 5.58 per nm²": {"rev-vdW-DF2": -1.6, "r²SCAN+rVV10": -1.7, "optB88-vdW": -2.4, "BEEF-vdW": -0.1}}, "note": "An added molecule's energy is a small difference between two layers, which magnifies their errors several times."}, "structure_of_one_layer": {"molecules_per_nm²": 4.46, "cell_Å": [[-7.552, 7.121, 0.0], [-2.518, -3.56, 0.0], [0.0, 0.0, 48.0]], "atoms_Å": ["Cu -6.29 5.34 1.00 held", "Cu -7.55 3.56 2.26 held", "Cu -6.29 5.34 3.57", "Cu -7.55 3.55 4.88", "Cu -6.29 5.35 6.18", "Cu -2.49 -0.04 7.29", "Cu -3.78 1.78 1.00 held", "Cu -5.04 0.00 2.26 held", "Cu -3.78 1.78 3.56", "Cu -5.04 0.00 4.87", "Cu -3.77 1.77 6.15", "Cu -7.58 3.54 7.47", "Cu -6.29 1.78 1.00 held", "Cu -5.04 3.56 2.26 held", "Cu -6.29 1.78 3.57", "Cu -5.03 3.56 4.82", "Cu -6.29 1.78 6.18", "Cu -0.03 0.02 7.33", "Cu -3.78 -1.78 1.00 held", "Cu -2.52 0.00 2.26 held", "Cu -3.78 -1.78 3.56", "Cu -2.52 -0.00 4.80", "Cu -3.79 -1.77 6.13", "Cu -5.02 3.56 7.29", "Cu -1.26 -1.78 1.00 held", "Cu 0.00 0.00 2.26 held", "Cu -1.26 -1.79 3.57", "Cu 0.00 -0.01 4.82", "Cu -1.25 -1.80 6.15", "Cu -5.01 0.06 7.47", "N -4.99 -1.01 9.28", "C -4.53 -0.50 10.58", "C -5.39 0.64 11.08", "C -5.03 1.04 12.51", "C -5.82 2.21 13.07", "C -5.53 2.48 14.54", "C -6.22 3.72 15.10", "C -5.96 3.95 16.59", "C -6.60 5.22 17.13", "C -6.34 5.45 18.62", "C -6.98 6.73 19.16", "C -6.72 6.96 20.65", "C -7.36 8.25 21.18", "C -7.10 8.47 22.67", "C -7.73 9.75 23.21", "C -7.47 9.97 24.70", "C -8.11 11.24 25.26", "C -7.84 11.45 26.75", "C -8.52 12.70 27.30", "H -4.40 -1.80 8.95", "H -5.94 -1.39 9.33", "H -3.48 -0.16 10.45", "H -4.51 -1.31 11.34", "H -5.30 1.51 10.39", "H -6.46 0.34 11.04", "H -3.94 1.27 12.56", "H -5.17 0.16 13.17", "H -6.91 2.02 12.94", "H -5.60 3.12 12.48", "H -4.43 2.59 14.68", "H -5.82 1.59 15.14", "H -7.32 3.63 14.94", "H -5.90 4.61 14.53", "H -4.86 3.99 16.76", "H -6.32 3.07 17.17", "H -6.23 6.09 16.56", "H -7.69 5.18 16.95", "H -6.72 4.58 19.20", "H -5.25 5.47 18.80", "H -6.59 7.59 18.58", "H -8.07 6.70 18.97", "H -7.11 6.10 21.22", "H -5.63 6.98 20.83", "H -8.45 8.22 20.99", "H -6.97 9.11 20.60", "H -6.01 8.50 22.85", "H -7.48 7.61 23.24", "H -8.83 9.73 23.03", "H -7.35 10.62 22.64", "H -7.84 9.09 25.27", "H -6.38 10.01 24.87", "H -9.21 11.20 25.09", "H -7.75 12.12 24.69", "H -8.18 10.56 27.31", "H -6.75 11.51 26.91", "H -9.62 12.64 27.19", "H -8.19 13.60 26.77", "H -8.30 12.85 28.37", "N -7.28 3.95 9.53", "C -8.17 4.89 10.23", "C -7.64 5.36 11.58", "C -8.52 6.43 12.24", "C -7.98 6.92 13.58", "C -8.85 7.99 14.24", "C -8.31 8.48 15.59", "C -9.18 9.56 16.24", "C -8.65 10.04 17.59", "C -9.53 11.11 18.24", "C -9.00 11.58 19.59", "C -9.89 12.64 20.25", "C -9.36 13.11 21.61", "C -10.25 14.18 22.26", "C -9.73 14.65 23.62", "C -10.61 15.72 24.26", "C -10.10 16.19 25.63", "C -10.98 17.27 26.26", "C -10.49 17.72 27.63", "H -6.33 4.36 9.44", "H -7.17 3.07 10.04", "H -9.16 4.40 10.34", "H -8.33 5.75 9.55", "H -7.52 4.50 12.27", "H -6.62 5.78 11.44", "H -9.54 6.02 12.38", "H -8.63 7.28 11.54", "H -6.95 7.32 13.44", "H -7.87 6.06 14.27", "H -9.87 7.59 14.38", "H -8.95 8.86 13.56", "H -7.28 8.87 15.45", "H -8.21 7.62 16.28", "H -10.20 9.16 16.37", "H -9.27 10.42 15.55", "H -8.55 9.17 18.27", "H -7.62 10.43 17.46", "H -9.62 11.97 17.56", "H -10.55 10.71 18.36", "H -8.91 10.71 20.27", "H -7.98 11.98 19.47", "H -9.98 13.51 19.57", "H -10.91 12.24 20.38", "H -8.34 13.51 21.49", "H -9.27 12.24 22.29", "H -11.27 13.78 22.38", "H -10.34 15.05 21.58", "H -8.70 15.05 23.50", "H -9.64 13.78 24.30", "H -10.69 16.59 23.58", "H -11.64 15.32 24.37", "H -9.07 16.58 25.52", "H -10.03 15.32 26.31", "H -11.04 18.13 25.58", "H -12.02 16.88 26.35", "H -9.46 18.11 27.57", "H -10.48 16.88 28.35", "H -11.12 18.52 28.06"]}, "run_times": ["rev-vdW-DF2 relaxation of a molecule in VASP, with the learned potential PET-MAD-S choosing the steps, 2 runs (58 atoms): 467 to 495 s each on 32 vCPUs (AMD EPYC).", "single points of a molecule in VASP, in rev-vdW-DF2, optB88-vdW, BEEF-vdW (58 atoms): 461 s on 32 vCPUs (AMD EPYC).", "single points of a molecule in VASP, in r²SCAN+rVV10 (58 atoms): 605 s on 32 vCPUs (AMD EPYC).", "search over packings with the learned potential PET-MAD-S and D3, 2 runs (70 to 76 atoms): 332 to 456 s each on 16 vCPUs (AMD EPYC).", "rev-vdW-DF2 relaxation in VASP, with the learned potential PET-MAD-S choosing the steps, 11 runs (70 to 146 atoms): 1,018 to 6,884 s each on 32 vCPUs (AMD EPYC, Intel Xeon).", "rev-vdW-DF2 relaxation in VASP, with the learned potential PET-MAD-S choosing the steps, 7 runs (12 to 30 atoms): 539 to 1,463 s each on 16 vCPUs (AMD EPYC).", "single points in VASP, in rev-vdW-DF2, optB88-vdW, BEEF-vdW, 4 runs (70 to 146 atoms): 1,368 to 4,641 s each on 32 vCPUs (AMD EPYC, Intel Xeon).", "single points in VASP, in r²SCAN+rVV10, 6 runs (12 to 146 atoms): 696 to 3,767 s each on 32 vCPUs (AMD EPYC, Intel Xeon).", "single points in VASP, in rev-vdW-DF2, with spin, 3 runs (70 to 146 atoms): 567 to 1,159 s each on 32 vCPUs (AMD EPYC, Intel Xeon).", "single points in VASP, in rev-vdW-DF2, optB88-vdW, BEEF-vdW, 4 runs (12 to 30 atoms): 1,066 to 4,572 s each on 16 vCPUs (AMD EPYC).", "search over packings with the learned potential PET-MAD-S and D3 (146 atoms): 708 s on 32 vCPUs (AMD EPYC)."]}